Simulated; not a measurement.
{"material": "Pnma NiGe(001) on Pm-3m SrMnO₃(100)", "family": "metals on semiconductors and insulators", "design": {"substrate": "SrMnO3", "film": "NiGe", "fit": 1}, "method": "One abrupt interface between two stoichiometric slabs in vacuum, at 0 K, with the film strained to the substrate. Indices are on the axes of each space group's standard setting. Each crystal was relaxed beforehand in r²SCAN+rVV10 in VASP. The learned potential PET-MAD ranked its faces and endings, and with D3 chose the arrangement, and but for magnetic metals and some other magnets set the film's thinning and inner displacements and each slab's far face, which DFT holds as they are. r²SCAN+rVV10 in our DFT code (PAW, 480 eV, dipole correction) relaxed up to 6 Å on each side of the interface, and the same atoms of each slab alone, for up to three pairs of endings. The values are those of the pair with the highest work of separation less the cost of its two cuts, which is the potential's less what the bare slabs gain in DFT. Band edges are those of the unstrained bulk crystals in HSE06, plus any spin–orbit shift from r²SCAN in VASP, lined up by the atoms' potentials in each slab's middle, and followed to the interface along any field there.", "check_against_measurements": {"summary": "The barriers were compared with published measurements on 249 pairs, whatever face was measured and with a pair's two barriers related by its measured gap, and were 0.45 eV off for electrons and 0.53 for holes (root mean square), with the largest misses on wide gaps. Their differences between two substrates under one metal beat predicting none, though for electrons only narrowly without the gaps of over 5 eV, but those between two metals on one substrate didn't: they were 0.44 eV off against 0.38, though 70% of those measured at 0.2 eV or more had the right sign. The works were compared with those of 62 pairs, mostly from liquid drops on ceramics or glass and then raised by 28% (the median by which the solid metals' calculated surface energies exceed their liquids' measured surface tensions), and were 0.76 J/m² too high on average, most of all on nitrides, SiC and diamond, and their differences were worse than predicting none (1.04 against 0.54 J/m²). The dipole is unchecked. Where two metals' barriers were calculated to differ by 0.65 eV or more, the measured difference was typically a third of that, so a ranking of metals is the calculation's, and may not hold in real contacts. The 25 electron barriers that were calculated at 0.6 eV or less, with 1.5 eV or more for holes, were 0.5 eV too low on average. About a fifth of the library was added after this comparison: most of its magnets, ordered alloys and semimetals, every crystal of over 24 atoms, and those with Pr, Nd or a noble gas. Eleven electron barriers with those metals, seven of them Cr's, were then 0.77 eV off, or 0.43 without Cr on BN, which was 2.2 eV too low. Three more were stopped unfinished.", "properties": {"electron barrier": {"bar": "missed, with an error in a change of substrate of 0.63 eV, against a bar of 0.40 and 1.31 for predicting no change", "least_change_taken_as_resolved": "0.65 eV"}, "hole barrier": {"bar": "missed, with an error in a change of substrate of 0.80 eV, against a bar of 0.40 and 1.71 for predicting no change", "least_change_taken_as_resolved": "0.8 eV"}}, "failed": {"a barrier's change between two metals on one substrate": "an error of 0.44 eV, against a bar of 0.40 and 0.38 for predicting no change", "work of separation": "an error in a change of 1.04 J/m², against a bar of 0.45 and 0.54 for predicting no change"}}, "known_limit": "Against measurements of liquid metals on crystals with a gap, this method's works of separation did worse than predicting no change. They are those of ideal, clean faces, and can be many times the measured ones, above all on diamond, SiC and nitrides. Our DFT code often warns that a k-mesh, which is shifted off Γ, lacks the crystal's symmetry. For 107 bulk crystals with that warning, the HSE06 gaps were within 0.1 eV of VASP's. Its effect on the slabs is untested.", "warnings": ["HSE06 can miss a magnet's gap by over 1 eV. It makes those of iron(III)'s and chromium(III)'s oxides too wide, and those of manganese(II)'s compounds too narrow.", "Nothing tests how far the two crystals would react in time, or whether this interface could be grown. Other faces, endings or oxygen contents can give very different values."], "caution": "Some of these results are doubtful; see the notes after them.", "substrate": {"formula": "SrMnO3", "space_group": "Pm-3m", "lattice_lengths_A": [3.789, 3.789, 3.789], "face": "(100)", "cells_in_the_ending": 1, "outer_planes_before_relaxing": "Mn₂O₄, Sr₂O₂ at 1.9 Å", "on_the_relaxed_bare_face": "each element's outermost atom lies at a depth of 0.0 Å for O, 0.2 Å for Mn and 2.9 Å for Sr", "space_group_note": "The group is that without the spins. The cell was relaxed in a magnetic order of lower symmetry.", "hse06_gap_eV": 1.95, "r2scan_rvv10_gap_without_spin_orbit_coupling_eV": 0.97, "spin_orbit_coupling_included": false, "bare_ionisation_energy_eV": 7.59, "bare_electron_affinity_eV": 5.64}, "film": {"formula": "NiGe", "space_group": "Pnma", "lattice_lengths_A": [5.315, 3.426, 5.777], "face": "(001)", "cells_in_the_ending": 1, "outer_planes_before_relaxing": "Ge, Ni at 0.6 Å, Ni at 1.3 Å, Ge at 1.9 Å", "on_the_relaxed_bare_face": "each element's outermost atom lies at a depth of 0.0 Å for Ge and 0.5 Å for Ni", "note": "The lattice lengths are the unstrained crystal's, and the bare levels the strained film's.", "bare_work_function_eV": 4.42}, "fit": "3 cells of NiGe(001) on 2 of SrMnO₃(100), with [100] along [011], in 57.4 Å² and 168 atoms; the film is strained by +4.3% and +0.8% in the plane and −3.2% along its normal", "values": {"electron_barrier_eV": 0.59, "hole_barrier_eV": 1.36, "work_of_separation_J_per_m2": 2.29, "shortest_distance_across_A": 1.82, "interface_dipole_eV": -1.82}, "standard_errors": {}, "definitions": {"electron_barrier_eV": "The substrate's conduction edge less the Fermi level.", "hole_barrier_eV": "The Fermi level less the substrate's valence edge.", "work_of_separation_J_per_m2": "The energy to part the interface into two relaxed slabs, with the film still strained.", "shortest_distance_across_A": "The shortest distance between an atom of the substrate and one of the film.", "interface_dipole_eV": "How far joining raises the film's levels against the substrate's, from where a common vacuum level puts them."}, "search": ["the learned potential PET-MAD, with D3's dispersion, relaxed 32 placings of 2 pairs of endings, and has a work of separation of 1.75 J/m² for this one", "SrMnO₃ ends, before relaxing and in one cell of its face, in Mn₂O₄, Sr₂O₂ at 1.9 Å", "NiGe ends, before relaxing and in one cell of its face, in Ge, Ni at 0.6 Å, Ni at 1.3 Å, Ge at 1.9 Å", "the potential has no spin, and was given Ge in place of Mn"], "other_endings": ["in the same DFT with SrMnO₃ ending in Sr₂O₂, Mn₂O₄ at 1.9 Å, which ranks 1.52 J/m² behind: electron barrier 0.56 eV, hole barrier 1.39 eV, dipole +1.67 eV and work of separation 0.86 J/m², with a bare ionisation energy of 4.15 eV for SrMnO₃ and Ge–O nearest across (its joined cell's furthest atom, of O, moved 0.68 Å; less sure, for a field in a slab, states deep in a bare slab's gap and the start of a reaction or of mixing)"], "bonding": "shortest distance across 1.82 Å (Ge–O, the film's atom first); contacts within 1.17 times their covalent radii and 0.7 Å of both atoms' shortest: Ge–O 5.2 per nm² at 1.82–1.86 Å, Ni–O 1.7 per nm² at 2.01 Å, Ge–Mn 1.7 per nm² at 2.53 Å, Ni–Mn 5.2 per nm² at 2.59–2.87 Å", "magnetism": ["bulk SrMnO₃ is antiferromagnetic, with 2.7 µB on Mn, which came lowest from 4 collinear starts in VASP's r²SCAN before it was relaxed, by 11 meV for each magnetic atom; longer and non-collinear orders weren't tried, and the real crystal's may differ", "in our DFT code's spheres, which differ from VASP's, its magnetic atoms nearest the interface have 2.5 to 3.0 µB on Mn, against 2.2 to 2.3 µB on Mn at the bare face; inside the slab they have 2.4 µB on Mn", "SrMnO₃'s cells are counted as magnetic ones, and its slab's moments needn't cancel", "SrMnO₃'s edges leave out spin–orbit coupling", "with spins started as in the bulk, the joined cell has 0.3 µB, and its parts 0.0"], "moments_of_the_structures_atoms_bohr_magnetons": [0.0, 0.02, -0.0, -0.02, 2.39, -0.0, 0.0, -2.39, 0.0, -0.0, 0.0, -0.01, -0.0, 0.01, 2.39, -0.0, 0.0, -2.39, 0.0, -0.0, 0.0, -0.0, -0.0, 0.0, 2.38, -0.0, 0.0, -2.38, 0.0, -0.0, 0.0, 0.0, -0.0, 0.0, 2.4, -0.0, 0.0, -2.39, 0.0, -0.0, 0.0, 0.01, -0.0, -0.0, 2.34, -0.01, 0.01, -2.32, 0.01, 0.0, 0.0, 0.09, -0.0, -0.06, 2.62, 0.0, -0.01, -2.51, -0.01, -0.0, 0.0, 0.02, -0.0, -0.02, 2.39, 0.0, 0.0, -2.39, 0.0, 0.0, -0.0, -0.01, -0.0, 0.01, 2.39, -0.0, -0.0, -2.39, -0.0, -0.0, -0.0, -0.0, 0.0, 0.0, 2.38, 0.0, 0.0, -2.38, 0.0, 0.0, -0.0, 0.0, 0.0, -0.0, 2.39, -0.0, -0.0, -2.39, -0.0, -0.0, 0.0, -0.0, 0.0, -0.02, 2.34, 0.03, 0.01, -2.31, 0.01, 0.03, 0.0, -0.06, -0.0, -0.04, 2.81, 0.05, 0.03, -3.02, 0.0, 0.01, 0.01, 0.01, 0.01, 0.0, 0.0, 0.01, 0.0, 0.0, 0.0, -0.0, 0.02, 0.0, 0.01, -0.04, 0.03, -0.0, 0.0, 0.01, 0.01, 0.0, 0.0, -0.0, -0.0, 0.0, 0.0, -0.01, 0.01, -0.0, 0.01, 0.2, -0.02, 0.0, 0.0, 0.0, 0.01, 0.0, 0.0, 0.01, -0.0, 0.0, -0.0, 0.0, -0.02, 0.0, -0.0, -0.02, 0.07, -0.0], "structure": {"cell_A": [[5.358, 0.0, 0.0], [0.0, 10.716, 0.0], [0.0, 0.0, 46.08]], "symbols": "Sr O Sr O Mn O O Mn O O Sr O Sr O Mn O O Mn O O Sr O Sr O Mn O O Mn O O Sr O Sr O Mn O O Mn O O Sr O Sr O Mn O O Mn O O Sr O Sr O Mn O O Mn O O Sr O Sr O Mn O O Mn O O Sr O Sr O Mn O O Mn O O Sr O Sr O Mn O O Mn O O Sr O Sr O Mn O O Mn O O Sr O Sr O Mn O O Mn O O Sr O Sr O Mn O O Mn O O Ge Ni Ni Ge Ge Ni Ni Ge Ge Ni Ni Ge Ge Ni Ni Ge Ge Ni Ni Ge Ge Ni Ni Ge Ge Ni Ni Ge Ge Ni Ni Ge Ge Ni Ni Ge Ge Ni Ni Ge Ge Ni Ni Ge Ge Ni Ni Ge", "substrate_atoms": 120, "positions_from_the_learned_potential_A": [[2.68, 0.0, 6.68], [0.0, 10.71, 6.55], [0.0, 2.68, 6.68], [2.68, 2.68, 6.55], [0.0, 10.72, 8.42], [1.34, 4.02, 8.45], [1.34, 1.34, 8.45], [2.68, 2.68, 8.42], [4.02, 1.34, 8.45], [4.02, 4.02, 8.45], [5.36, 2.68, 10.36], [2.68, 2.68, 10.35], [2.68, 0.0, 10.36], [5.36, 10.72, 10.35], [2.68, 2.68, 12.25], [4.02, 1.34, 12.25], [4.02, 4.02, 12.25], [0.0, 0.0, 12.25], [1.34, 4.02, 12.25], [1.34, 1.34, 12.25], [2.68, -0.0, 14.14], [0.0, 0.0, 14.14], [-0.0, 2.68, 14.14], [2.68, 2.68, 14.14], [0.0, 0.0, 16.04], [1.34, 4.02, 16.04], [1.34, 1.34, 16.04], [2.68, 2.68, 16.04], [4.02, 1.34, 16.04], [4.02, 4.02, 16.04], [-0.0, 2.68, 17.93], [2.68, 2.68, 17.93], [2.68, -0.0, 17.93], [0.0, 0.0, 17.93], [2.68, 2.68, 19.83], [4.02, 1.34, 19.83], [4.02, 4.02, 19.83], [0.0, 0.0, 19.83], [1.34, 4.02, 19.83], [1.34, 1.34, 19.83], [2.68, -0.0, 21.72], [0.0, 0.0, 21.72], [-0.0, 2.68, 21.72], [2.68, 2.68, 21.72], [0.01, 10.7, 23.6], [1.37, 4.06, 23.67], [1.36, 1.38, 23.72], [2.7, 2.7, 23.64], [4.01, 1.33, 23.72], [4.08, 3.98, 23.57], [0.06, 2.71, 25.45], [2.82, 3.0, 25.64], [2.71, 10.5, 25.57], [0.02, 10.57, 25.52], [2.75, 2.59, 27.43], [4.18, 1.46, 27.47], [3.58, 4.24, 27.98], [0.05, 0.16, 27.3], [0.81, 3.66, 27.82], [1.47, 1.34, 27.06], [2.68, 5.36, 6.68], [0.0, 5.36, 6.55], [0.0, 8.04, 6.68], [2.68, 8.04, 6.55], [0.0, 5.36, 8.42], [1.34, 9.37, 8.45], [1.34, 6.7, 8.45], [2.68, 8.04, 8.42], [4.02, 6.7, 8.45], [4.02, 9.38, 8.45], [5.36, 8.04, 10.36], [2.68, 8.04, 10.35], [2.68, 5.36, 10.36], [5.36, 5.36, 10.35], [2.68, 8.04, 12.25], [4.02, 6.7, 12.25], [4.02, 9.38, 12.25], [-0.0, 5.36, 12.25], [1.34, 9.38, 12.25], [1.34, 6.7, 12.25], [2.68, 5.36, 14.14], [-0.0, 5.36, 14.14], [-0.0, 8.04, 14.14], [2.68, 8.04, 14.14], [-0.0, 5.36, 16.04], [1.34, 9.38, 16.04], [1.34, 6.7, 16.04], [2.68, 8.04, 16.04], [4.02, 6.7, 16.04], [4.02, 9.38, 16.04], [-0.0, 8.04, 17.93], [2.68, 8.04, 17.93], [2.68, 5.36, 17.93], [-0.0, 5.36, 17.93], [2.68, 8.04, 19.83], [4.02, 6.7, 19.83], [4.02, 9.38, 19.83], [-0.0, 5.36, 19.83], [1.34, 9.38, 19.83], [1.34, 6.7, 19.83], [2.68, 5.36, 21.72], [-0.0, 5.36, 21.72], [-0.0, 8.04, 21.72], [2.68, 8.04, 21.72], [5.34, 5.35, 23.57], [1.35, 9.42, 23.55], [1.25, 6.68, 23.67], [2.66, 8.04, 23.63], [3.98, 6.62, 23.67], [4.06, 9.36, 23.59], [5.33, 7.99, 25.55], [2.61, 8.05, 25.41], [2.6, 5.58, 25.7], [5.29, 5.25, 25.74], [4.23, 8.18, 28.69], [4.13, 6.77, 27.59], [4.14, 9.52, 27.52], [5.15, 5.21, 27.55], [1.26, 9.71, 27.93], [1.24, 6.29, 27.88], [4.64, 4.71, 39.53], [3.17, 6.49, 39.07], [0.4, 6.49, 38.53], [1.96, 4.71, 38.12], [4.09, 6.5, 36.88], [0.32, 4.71, 36.43], [2.96, 4.71, 35.77], [1.36, 6.49, 35.22], [4.63, 4.69, 34.15], [3.04, 6.5, 33.6], [0.35, 6.47, 32.99], [2.02, 4.69, 32.42], [4.03, 6.38, 31.34], [0.34, 4.82, 30.87], [2.96, 4.54, 30.15], [1.56, 6.48, 29.66], [4.64, 8.28, 39.53], [3.17, 10.06, 39.07], [0.4, 10.07, 38.53], [1.96, 8.28, 38.12], [4.09, 10.07, 36.88], [0.32, 8.28, 36.43], [2.96, 8.28, 35.77], [1.36, 10.07, 35.22], [4.63, 8.29, 34.14], [3.02, 10.08, 33.56], [0.32, 10.1, 32.95], [1.82, 8.28, 32.53], [4.02, 10.21, 31.26], [0.22, 8.23, 30.68], [2.88, 8.26, 30.45], [1.57, 10.03, 29.7], [4.64, 1.13, 39.53], [3.17, 2.92, 39.07], [0.4, 2.92, 38.53], [1.96, 1.14, 38.12], [4.09, 2.92, 36.88], [0.32, 1.14, 36.43], [2.96, 1.14, 35.77], [1.36, 2.92, 35.22], [4.64, 1.14, 34.15], [3.05, 2.9, 33.59], [0.38, 2.93, 32.98], [1.92, 1.15, 32.4], [4.2, 2.93, 31.26], [0.32, 1.08, 30.69], [2.84, 1.4, 30.17], [1.15, 3.05, 29.6]], "relaxed_positions_A": [[2.68, 0.0, 6.68], [0.0, 10.71, 6.55], [0.0, 2.68, 6.68], [2.68, 2.68, 6.55], [0.0, 10.72, 8.42], [1.34, 4.02, 8.45], [1.34, 1.34, 8.45], [2.68, 2.68, 8.42], [4.02, 1.34, 8.45], [4.02, 4.02, 8.45], [5.36, 2.68, 10.36], [2.68, 2.68, 10.35], [2.68, 0.0, 10.36], [5.36, 10.72, 10.35], [2.68, 2.68, 12.25], [4.02, 1.34, 12.25], [4.02, 4.02, 12.25], [0.0, 0.0, 12.25], [1.34, 4.02, 12.25], [1.34, 1.34, 12.25], [2.68, 0.0, 14.14], [0.0, 0.0, 14.14], [0.0, 2.68, 14.14], [2.68, 2.68, 14.14], [0.0, 0.0, 16.04], [1.34, 4.02, 16.04], [1.34, 1.34, 16.04], [2.68, 2.68, 16.04], [4.02, 1.34, 16.04], [4.02, 4.02, 16.04], [0.0, 2.68, 17.93], [2.68, 2.68, 17.93], [2.68, 0.0, 17.93], [0.0, 0.0, 17.93], [2.68, 2.68, 19.83], [4.02, 1.34, 19.83], [4.02, 4.02, 19.83], [0.0, 0.0, 19.83], [1.34, 4.02, 19.83], [1.34, 1.34, 19.83], [2.68, 0.0, 21.72], [0.0, 0.0, 21.72], [0.0, 2.68, 21.72], [2.68, 2.68, 21.72], [0.0, 10.71, 23.59], [1.37, 4.03, 23.61], [1.33, 1.36, 23.71], [2.69, 2.71, 23.63], [4.0, 1.3, 23.71], [4.06, 3.97, 23.56], [0.02, 2.71, 25.44], [2.73, 2.91, 25.51], [2.7, 10.54, 25.53], [-0.02, 10.56, 25.6], [2.69, 2.61, 27.36], [4.14, 1.51, 27.58], [3.6, 4.22, 27.88], [-0.0, 0.17, 27.41], [1.0, 3.61, 27.76], [1.52, 1.2, 27.25], [2.68, 5.36, 6.68], [0.0, 5.36, 6.55], [0.0, 8.04, 6.68], [2.68, 8.04, 6.55], [0.0, 5.36, 8.42], [1.34, 9.37, 8.45], [1.34, 6.7, 8.45], [2.68, 8.04, 8.42], [4.02, 6.7, 8.45], [4.02, 9.38, 8.45], [5.36, 8.04, 10.36], [2.68, 8.04, 10.35], [2.68, 5.36, 10.36], [5.36, 5.36, 10.35], [2.68, 8.04, 12.25], [4.02, 6.7, 12.25], [4.02, 9.38, 12.25], [0.0, 5.36, 12.25], [1.34, 9.38, 12.25], [1.34, 6.7, 12.25], [2.68, 5.36, 14.14], [0.0, 5.36, 14.14], [0.0, 8.04, 14.14], [2.68, 8.04, 14.14], [0.0, 5.36, 16.04], [1.34, 9.38, 16.04], [1.34, 6.7, 16.04], [2.68, 8.04, 16.04], [4.02, 6.7, 16.04], [4.02, 9.38, 16.04], [0.0, 8.04, 17.93], [2.68, 8.04, 17.93], [2.68, 5.36, 17.93], [0.0, 5.36, 17.93], [2.68, 8.04, 19.83], [4.02, 6.7, 19.83], [4.02, 9.38, 19.83], [0.0, 5.36, 19.83], [1.34, 9.38, 19.83], [1.34, 6.7, 19.83], [2.68, 5.36, 21.72], [0.0, 5.36, 21.72], [0.0, 8.04, 21.72], [2.68, 8.04, 21.72], [5.34, 5.33, 23.63], [1.35, 9.41, 23.6], [1.29, 6.7, 23.63], [2.66, 8.02, 23.63], [3.98, 6.65, 23.64], [4.06, 9.35, 23.6], [5.34, 7.97, 25.35], [2.64, 8.05, 25.42], [2.63, 5.55, 25.64], [5.34, 5.29, 25.54], [5.19, 8.13, 28.25], [4.09, 6.77, 27.74], [4.12, 9.52, 27.74], [5.12, 5.23, 27.74], [1.2, 9.44, 27.88], [1.18, 6.6, 27.84], [5.09, 4.62, 39.32], [3.62, 6.41, 38.85], [0.85, 6.41, 38.31], [2.41, 4.62, 37.9], [4.54, 6.41, 36.66], [0.77, 4.63, 36.21], [3.41, 4.63, 35.56], [1.81, 6.41, 35.0], [5.1, 4.61, 33.94], [3.48, 6.38, 33.36], [0.78, 6.42, 32.79], [2.45, 4.61, 32.15], [4.44, 6.37, 31.08], [0.69, 4.79, 30.7], [3.28, 4.46, 29.85], [1.96, 6.43, 29.47], [5.09, 8.2, 39.32], [3.62, 9.98, 38.85], [0.85, 9.98, 38.31], [2.41, 8.2, 37.9], [4.54, 9.98, 36.66], [0.77, 8.2, 36.21], [3.41, 8.2, 35.56], [1.81, 9.98, 35.0], [5.09, 8.22, 33.92], [3.47, 10.05, 33.32], [0.78, 9.99, 32.74], [2.37, 8.2, 32.33], [4.51, 10.07, 30.99], [0.71, 8.14, 30.69], [3.34, 8.22, 30.2], [1.93, 9.95, 29.49], [5.09, 1.05, 39.32], [3.62, 2.84, 38.85], [0.85, 2.84, 38.31], [2.41, 1.05, 37.9], [4.54, 2.84, 36.66], [0.77, 1.05, 36.21], [3.41, 1.06, 35.56], [1.81, 2.84, 35.0], [5.11, 1.06, 33.93], [3.47, 2.83, 33.35], [0.79, 2.84, 32.76], [2.4, 1.09, 32.11], [4.54, 2.85, 31.05], [0.7, 1.01, 30.53], [3.28, 1.27, 29.83], [1.35, 2.98, 29.47]], "largest_force_eV_per_A": 0.886}, "notes_on_the_results": {"warnings": ["Alone, the slab of SrMnO₃ has states deep in its gap, as a face that isn't fully reconstructed does. Its bare levels, the dipole and the work may therefore be far from a real surface's, and so may the line-up where the crystals hardly bond.", "The joined cell has rearranged, moving an atom of Mn in SrMnO₃ by 2.6 Å, and another search could end elsewhere.", "Alone, the slab of SrMnO₃ has rearranged, moving an atom of Mn by 2.8 Å, much as in the joined cell. Its bare levels are that slab's, and the work is measured against it.", "Relaxation hadn't settled in the joined cell (0.89 eV/Å)."]}, "run_times": ["structure search with the learned potential PET-MAD and D3 (168 atoms): 521 s on 16 vCPUs (AMD EPYC).", "r²SCAN+rVV10 potentials and edges of a bulk crystal in our DFT code (10 atoms): 9 s on 16 vCPUs (AMD EPYC).", "HSE06 band edges of a bulk crystal in our DFT code (10 atoms): 10 s on 16 vCPUs (AMD EPYC).", "r²SCAN+rVV10 relaxation of a slab in our DFT code, 2 runs (120 to 168 atoms): 2,037 to 5,548 s each on 16 vCPUs (AMD EPYC, Intel Xeon).", "r²SCAN+rVV10 relaxation of a slab in our DFT code, 7 runs (48 to 168 atoms): 66 to 4,042 s each on 16 vCPUs (AMD EPYC, Intel Xeon).", "r²SCAN+rVV10 single point of a slab in our DFT code, 4 runs (120 to 168 atoms): 323 to 729 s each on 60 vCPUs (AMD EPYC, Intel Xeon).", "r²SCAN+rVV10 single point of a slab in our DFT code (48 atoms): 89 s on 16 vCPUs (Intel Xeon)."]}